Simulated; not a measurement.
{"subject": "Segregation of Cl to the Σ17 (530)[001] symmetric tilt boundary of Mo (bcc)", "series": ["Guests at the Σ17 (530)[001] symmetric tilt boundary of Mo (bcc), in which the guest changes", "Cl at the grain boundaries of Mo (bcc), in which the boundary changes", "Cl at the Σ17 (530)[001] symmetric tilt boundary of bcc metals, in which the host changes"], "method": "Plane-wave PAW r²SCAN, at a cutoff of 450 eV, with no spin–orbit coupling, zero-point energy or entropy. The periodic cell has 144 sites and one guest for every 0.87 nm² of the boundary, 9.5 Å from its images. Its size is fixed, and its second boundary, whose atoms are held, is 13.2 Å away. The learned potential PET-MAD proposed forms at the boundary from 62 starts. r²SCAN relaxed 7 of those forms, mostly the likeliest to be lowest. The perfect crystal, in a cell of 128 sites, was searched likewise. The starts had the guest both on sites and in holes, and an atom that it replaces goes to the perfect crystal. A guest beside a vacancy wasn't tried, and a large one may lie lower there. Relaxations ran to 0.015 eV/Å, looser than the program's default, on 4 k-points with a Gaussian smearing of 0.25 eV. Each energy is a single point on 25 k-points, at a smearing of 0.15 eV, with a search for lower electronic states, extrapolated to no smearing. In those the program solves a few k-points and interpolates to the rest, which isn't its default, and the search's trials take a coarser mesh. The other cells' meshes are about as dense. The other methods are such single points on r²SCAN's lowest structures, scaled to their own volume of Mo: PBEsol (390 eV, lengths × 0.9932) and RPBE (390 eV, lengths × 1.008). Neighbours are an element's atoms up to 1.25 times as far as its nearest. A segregation energy is a form's energy less that of the guest's lowest form in the perfect crystal, so a negative one means that the boundary binds it. Whether the guest would dissolve or precipitate isn't tested.", "known_errors": "In our tests on 14 cases in metals, twice the area moved the lowest segregation energy by 0.04 eV on average (6% of the mean size, and at most 0.20 eV), and the change in the work of separation by 0.05 eV on average (5% of the mean size, and at most 0.39 eV). Harder searches on other potentials found a form over 0.05 eV lower, in the bulk or at the boundary, in none of 40 random cases, and on the faces in 1 of 40.", "lab_check": "This sort missed its lab check, of segregation energies in metals. Differences between guests' enthalpies in one metal were off by 0.43 eV, or 139% of their measured size. The median of three of our higher-energy boundaries stood for a polycrystal. Ours is the lowest site's energy at 0 K, while a measurement is made hot, and averages over many sites.", "clean_boundary": {"method": "r²SCAN", "crystal": "bcc", "sigma": 17, "disorientation_deg": 28.07, "energy_J_m2": 2.053, "excess_volume_A": 0.22, "work_of_separation_J_m2": 4.55, "roomiest_hole_radius_A": 2.0, "roomiest_hole_radius_in_the_bulk_A": 1.76, "repeat_in_coincidence_cells": 1, "found_by": "A search of 2,924 trials on interatomic potentials, ranked by the learned PET-MAD, varied the grains' slide, the boundary's number of atoms and its repeat, at the crystal's composition. r²SCAN relaxed the lowest candidates, and this is the lowest of those that ended soundly, or the simplest that ties with it."}, "in_the_perfect_crystal": [{"form": "in place of Mo", "r²SCAN": {"site_without_the_guest": {"neighbours": "14 Mo at a mean 2.91 Å", "Voronoi_volume_A3": 15.6}, "guest_off_that_site_A": 0.47, "guest_to_neighbours_A": {"Mo": [2.49, 2.49, 2.49, 2.49, 2.77, 3.04, 3.05, 3.05, 3.05]}, "guest_Voronoi_volume_A3": 15.7, "largest_move_of_the_host_A": 0.09, "guest_Bader_charge_e": -0.8}}], "at_the_boundary": [{"form": "in place of Mo, 0.6 Å from the plane", "such_places_per_nm2": 6.91, "r²SCAN": {"site_without_the_guest": {"neighbours": "8 Mo at a mean 2.73 Å", "Voronoi_volume_A3": 15.9}, "guest_off_that_site_A": 0.73, "guest_to_neighbours_A": {"Mo": [2.4, 2.4, 2.42, 2.43, 2.73]}, "guest_Voronoi_volume_A3": 16.4, "largest_move_of_the_host_A": 0.31, "guest_Bader_charge_e": -0.84, "segregation_energy_eV": -2.05}}, {"form": "interstitial, 0.2 Å from the plane", "such_places_per_nm2": 6.91, "r²SCAN": {"nearest_site_of_the_clean_cell_A": 1.66, "guest_to_neighbours_A": {"Mo": [2.29, 2.33, 2.39, 2.45, 2.46, 2.55]}, "guest_Voronoi_volume_A3": 14.3, "largest_move_of_the_host_A": 0.91, "guest_Bader_charge_e": -0.93, "segregation_energy_eV": -1.82}}, {"form": "in place of Mo, 0.4 Å from the plane (the roomiest site)", "such_places_per_nm2": 6.91, "r²SCAN": {"site_without_the_guest": {"neighbours": "13 Mo at a mean 2.99 Å", "Voronoi_volume_A3": 17.6}, "guest_off_that_site_A": 0.99, "guest_to_neighbours_A": {"Mo": [2.49, 2.5, 2.53, 2.57, 2.63, 3.01, 3.02]}, "guest_Voronoi_volume_A3": 18.0, "largest_move_of_the_host_A": 0.39, "guest_Bader_charge_e": -0.76, "segregation_energy_eV": -1.76}}, {"form": "interstitial, 0.9 Å from the plane", "such_places_per_nm2": 6.91, "r²SCAN": {"nearest_site_of_the_clean_cell_A": 1.44, "guest_to_neighbours_A": {"Mo": [2.29, 2.33, 2.4, 2.4, 2.41, 2.71]}, "guest_Voronoi_volume_A3": 14.5, "largest_move_of_the_host_A": 0.99, "guest_Bader_charge_e": -0.92, "segregation_energy_eV": -1.75}}, {"form": "in place of Mo, 1.4 Å from the plane", "such_places_per_nm2": 6.91, "r²SCAN": {"site_without_the_guest": {"neighbours": "14 Mo at a mean 2.96 Å", "Voronoi_volume_A3": 16.7}, "guest_off_that_site_A": 0.96, "guest_to_neighbours_A": {"Mo": [2.48, 2.51, 2.55, 2.59, 2.64, 2.91]}, "guest_Voronoi_volume_A3": 18.0, "largest_move_of_the_host_A": 0.47, "guest_Bader_charge_e": -0.76, "segregation_energy_eV": -1.74}}, {"form": "in place of Mo, 1.3 Å from the plane (the tightest site)", "such_places_per_nm2": 6.91, "r²SCAN": {"site_without_the_guest": {"neighbours": "8 Mo at a mean 2.71 Å", "Voronoi_volume_A3": 15.4}, "guest_off_that_site_A": 0.67, "guest_to_neighbours_A": {"Mo": [2.4, 2.43, 2.44, 2.44, 2.48, 2.71]}, "guest_Voronoi_volume_A3": 15.2, "largest_move_of_the_host_A": 0.23, "guest_Bader_charge_e": -0.88, "segregation_energy_eV": -1.61}}], "lowest_form": {"segregation_energy_eV": {"r²SCAN": -2.05, "PBEsol": -1.7, "RPBE": -1.77}, "agreement": "The methods agree on the sign. In r²SCAN, PBEsol and RPBE the boundary binds the guest. They span 0.35 eV, or 17% of the largest."}, "cohesion": {"method": "The cell is parted at the weakest cut that was found for the clean boundary (others may be as weak) by 13 Å of vacuum, with a dipole correction, and relaxed. The change in the work of separation is the guest's energy on the faces less that in its lowest form at the boundary (Rice and Wang's measure), so a positive one strengthens it and a negative one embrittles it. This is ideal brittle parting, with no plasticity, and it matters only as far as the guest gathers there. r²SCAN relaxed 6 of the potential's forms on the faces.", "lab_check": "This sort passed its lab check, of the sign of a guest's effect on cohesion in metals. Most of those measurements are loose, and the size of the change is unchecked.", "with_the_guest_in_its_lowest_form_on_or_just_under_either_face": {"form": "added, 1.9 Å beyond the outermost plane of a face", "r²SCAN": {"guest_to_neighbours_A": {"Mo": [2.5, 2.5]}, "largest_move_of_the_host_A": 0.11, "guest_Bader_charge_e": -0.65, "change_in_work_function_eV": 0.33, "segregation_energy_eV": -6.5}, "change_in_work_of_separation_eV_per_guest": {"r²SCAN": -4.45, "PBEsol": -4.13, "RPBE": -4.44}, "at_this_coverage": {"r²SCAN": {"J_m2": -0.82, "percent_of_the_clean_work": -18.0}}, "agreement": "The methods agree on the sign. In r²SCAN, PBEsol and RPBE it lowers the work of separation of the boundary. They span 0.32 eV, or 7% of the largest."}, "with_the_guest_left_where_that_cut_finds_it": {"form": "1.1 Å beyond the outermost plane of a face, with one Mo site left empty on the other face", "r²SCAN": {"site_without_the_guest": {"neighbours": "7 Mo at a mean 2.79 Å"}, "guest_to_neighbours_A": {"Mo": [2.51, 2.57, 2.57]}, "largest_move_of_the_host_A": 0.12, "guest_Bader_charge_e": -0.66, "change_in_work_function_eV": -0.11, "segregation_energy_eV": -6.13}, "change_in_work_of_separation_eV_per_guest": {"r²SCAN": -4.09, "PBEsol": -3.84, "RPBE": -4.03}, "at_this_coverage": {"r²SCAN": {"J_m2": -0.75, "percent_of_the_clean_work": -16.6}}, "agreement": "The methods agree on the sign. In r²SCAN, PBEsol and RPBE it lowers the work of this parting, which isn't the easiest. They span 0.25 eV, or 6% of the largest."}}, "structure": {"about": "The lowest form at the boundary, relaxed in r²SCAN, in Å, from the guest outwards. The boundary is normal to z.", "cell": [[9.452, 0.0, 0.0], [4.726, 9.186, 0.0], [0.0, 0.0, 26.369]], "atoms": "Cl 0.00 0.00 0.00; Mo 1.37 -0.45 -1.92; Mo -0.40 1.91 -1.41; Mo -1.11 -0.57 2.07; Mo 0.68 1.78 1.50; Mo -1.79 -0.38 -2.02; Mo 2.05 -0.50 2.21; Mo -3.14 -0.81 0.05; Mo -2.50 1.70 1.45; Mo -1.49 -3.01 -0.04; Mo 3.31 -0.80 0.10; Mo 1.68 -2.98 0.13; Mo -0.22 -2.56 -2.40; Mo 2.76 1.79 -1.29; Mo 0.47 -2.67 2.54; Mo -0.26 0.19 -4.08; Mo -0.87 3.87 1.15; Mo -3.56 1.81 -1.27; Mo 1.14 3.97 -1.01; Mo 0.52 0.03 4.23; Mo -1.00 2.18 3.68; Mo 1.27 2.32 -3.54; Mo 3.85 1.72 1.36; Mo -2.68 -2.64 2.56; Mo 2.93 -2.52 -2.43; Mo -2.04 4.00 -1.00; Mo -1.88 2.35 -3.56; Mo 2.32 3.90 1.15; Mo 2.15 2.20 3.69; Mo -4.29 -0.49 2.19; Mo -3.37 -2.54 -2.45; Mo 4.53 -0.35 -2.01; Mo -2.62 0.04 4.22; Mo 2.88 0.20 -4.08; Mo 1.31 -1.96 -4.62; Mo -1.05 -2.13 4.76; Mo -3.42 0.20 -4.08; Mo -1.84 -1.97 -4.65; Mo 0.58 4.41 3.19; Mo -0.31 4.56 -3.05; Mo -4.64 -3.00 0.03; Mo 3.67 0.05 4.24; Mo 2.10 -2.14 4.79; Mo 4.27 3.95 -0.99; Mo 4.42 2.33 -3.55; Mo 2.84 4.54 -3.05; Mo -0.28 2.92 -5.70; Mo 1.30 0.76 -6.25; Mo 0.54 2.73 5.85; Mo -1.04 0.57 6.39; Mo -1.85 0.76 -6.26; Mo 3.74 4.38 3.20; Mo -0.28 -4.11 -5.18; Mo -4.20 -2.13 4.78; Mo 2.11 0.57 6.40; Mo 5.46 3.88 1.14; Mo 5.31 2.18 3.68; Mo 0.54 -4.29 5.31; Mo -5.83 -2.67 2.58; Mo -0.27 -1.40 -6.79; Mo -2.61 2.73 5.85; Mo 2.87 2.91 -5.70; Mo -5.00 -1.96 -4.64; Mo 0.53 -1.60 6.93; Mo -2.61 -4.29 5.31; Mo 3.70 2.72 5.86; Mo -3.43 -4.12 -5.19; Mo 2.88 -1.40 -6.78; Mo -2.61 -1.59 6.92; Mo -4.19 0.57 6.41; Mo 4.45 0.76 -6.27; Mo -3.42 -1.40 -6.78; Mo 3.68 -1.59 6.92; Mo 5.98 4.53 -3.04; Mo 1.29 -3.55 -7.34; Mo -1.86 -3.55 -7.34; Mo -1.03 -3.76 7.47; Mo -0.25 1.33 -8.40; Mo 2.12 -3.76 7.48; Mo 0.53 1.10 8.56; Mo -1.04 3.25 8.01; Mo 1.30 3.47 -7.88; Mo 6.88 4.40 3.20; Mo 6.01 2.91 -5.71; Mo -1.85 3.47 -7.88; Mo 2.11 3.26 8.01; Mo -5.76 -4.29 5.32; Mo 2.90 1.33 -8.40; Mo -2.63 1.10 8.56; Mo 1.33 -0.86 -8.93; Mo -1.82 -0.86 -8.93; Mo -3.40 1.33 -8.40; Mo -1.05 -1.07 9.09; Mo -6.58 -4.11 -5.18; Mo -4.19 -3.76 7.48; Mo 3.68 1.10 8.56; Mo 2.10 -1.07 9.09; Mo -5.01 -3.55 -7.34; Mo 4.45 3.48 -7.87; Mo -0.33 -2.98 -9.53; Mo -4.20 -1.07 9.10; Mo 5.26 3.26 8.01; Mo 0.56 -3.22 9.62; Mo -4.97 -0.87 -8.94; Mo 2.82 -2.98 -9.53; Mo -2.59 -3.22 9.62; Mo -3.48 -2.98 -9.53; Mo -0.34 4.01 -10.00; Mo 0.56 3.77 10.15; Mo 1.42 1.87 -10.63; Mo -1.73 1.87 -10.63; Mo -1.11 1.64 10.75; Mo -0.12 -0.27 -10.97; Mo 2.04 1.64 10.76; Mo -2.59 3.76 10.15; Mo 2.81 4.01 -10.00; Mo 0.46 -0.56 11.21; Mo 3.03 -0.27 -10.97; Mo 3.71 3.77 10.15; Mo -3.27 -0.27 -10.97; Mo -2.69 -0.56 11.21; Mo -5.75 -3.22 9.62; Mo 4.57 1.87 -10.63; Mo 3.61 -0.56 11.21; Mo 5.19 1.64 10.75; Mo -0.95 -2.72 11.85; Mo 1.00 -2.50 -11.93; Mo 5.96 4.01 -10.00; Mo 2.20 -2.72 11.85; Mo -2.15 -2.50 -11.93; Mo -4.10 -2.72 11.85; Mo 1.05 4.48 -12.05; Mo -0.90 4.33 12.19; Mo -2.10 4.48 -12.05; Mo 2.25 4.33 12.19; Mo -1.31 -0.11 -13.10; Mo 1.84 -0.11 -13.10; Mo -5.30 -2.50 -11.93; Mo 0.21 2.09 13.14; Mo 4.20 4.48 -12.05; Mo -2.94 2.09 13.14; Mo 3.37 2.09 13.14; Mo -4.46 -0.11 -13.10; Mo 5.40 4.33 12.19"}, "run_times": ["relaxations with the learned potential PET-MAD, which propose the guest's sites, 3 runs (128 to 144 atoms): 167 to 392 s each on 16 vCPUs (AMD EPYC).", "r²SCAN relaxation, 17 runs (128 to 145 atoms): 177 to 861 s each on 8 vCPUs (AMD EPYC, Intel Xeon).", "r²SCAN single point, with a search for lower electronic states, in the DFT code, 8 runs (128 to 145 atoms): 340 to 1,537 s each on 16 vCPUs (AMD EPYC, Intel Xeon).", "r²SCAN single point, with a search for lower electronic states, in the DFT code (128 atoms): 35 s on one H100.", "PBEsol stresses of the perfect crystal, for its lattice, in the DFT code (1 atoms): 5 s on 16 vCPUs (AMD EPYC).", "PBEsol single point, with a search for lower electronic states, in the DFT code, 7 runs (128 to 145 atoms): 23 to 40 s each on one H200.", "RPBE stresses of the perfect crystal, for its lattice, in the DFT code (1 atoms): 4 s on 16 vCPUs (AMD EPYC).", "RPBE single point, with a search for lower electronic states, in the DFT code (128 atoms): 24 s on one H100.", "RPBE single point, with a search for lower electronic states, in the DFT code, 6 runs (128 to 145 atoms): 22 to 54 s each on one H200.", "r²SCAN relaxation, in which at least one calculation stopped for want of memory: 581 s on 8 vCPUs (AMD EPYC).", "r²SCAN relaxation, 8 runs (144 to 145 atoms): 15 to 22 s each on one H200.", "r²SCAN single point, with a search for lower electronic states, in the DFT code, 4 runs (144 to 145 atoms): 78 to 89 s each on one H200."]}